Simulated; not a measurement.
{"material": "P2₁/c MoO₂(010) on R-3m B₆O(0001)", "family": "metals on semiconductors and insulators", "design": {"substrate": "B6O", "film": "MoO2", "fit": 1}, "method": "One abrupt interface between two stoichiometric slabs in vacuum, at 0 K, with the film strained to the substrate. Indices are on the axes of each space group's standard setting. Each crystal was relaxed beforehand in r²SCAN+rVV10 in VASP. The learned potential PET-MAD ranked its faces and endings, and with D3 chose the arrangement, and but for magnetic metals and some other magnets set the film's thinning and inner displacements and each slab's far face, which DFT holds as they are. r²SCAN+rVV10 in our DFT code (PAW, 480 eV, dipole correction) relaxed up to 6 Å on each side of the interface, and the same atoms of each slab alone, for up to three pairs of endings. The values are those of the pair with the highest work of separation less the cost of its two cuts, which is the potential's less what the bare slabs gain in DFT. Band edges are those of the unstrained bulk crystals in HSE06, plus any spin–orbit shift from r²SCAN in VASP, lined up by the atoms' potentials in each slab's middle, and followed to the interface along any field there.", "check_against_measurements": {"summary": "The barriers were compared with published measurements on 249 pairs, whatever face was measured and with a pair's two barriers related by its measured gap, and were 0.45 eV off for electrons and 0.53 for holes (root mean square), with the largest misses on wide gaps. Their differences between two substrates under one metal beat predicting none, though for electrons only narrowly without the gaps of over 5 eV, but those between two metals on one substrate didn't: they were 0.44 eV off against 0.38, though 70% of those measured at 0.2 eV or more had the right sign. The works were compared with those of 62 pairs, mostly from liquid drops on ceramics or glass and then raised by 28% (the median by which the solid metals' calculated surface energies exceed their liquids' measured surface tensions), and were 0.76 J/m² too high on average, most of all on nitrides, SiC and diamond, and their differences were worse than predicting none (1.04 against 0.54 J/m²). The dipole is unchecked. Where two metals' barriers were calculated to differ by 0.65 eV or more, the measured difference was typically a third of that, so a ranking of metals is the calculation's, and may not hold in real contacts. The 25 electron barriers that were calculated at 0.6 eV or less, with 1.5 eV or more for holes, were 0.5 eV too low on average. About a fifth of the library was added after this comparison: most of its magnets, ordered alloys and semimetals, every crystal of over 24 atoms, and those with Pr, Nd or a noble gas. Eleven electron barriers with those metals, seven of them Cr's, were then 0.77 eV off, or 0.43 without Cr on BN, which was 2.2 eV too low. Three more were stopped unfinished.", "properties": {"electron barrier": {"bar": "missed, with an error in a change of substrate of 0.63 eV, against a bar of 0.40 and 1.31 for predicting no change", "least_change_taken_as_resolved": "0.65 eV"}, "hole barrier": {"bar": "missed, with an error in a change of substrate of 0.80 eV, against a bar of 0.40 and 1.71 for predicting no change", "least_change_taken_as_resolved": "0.8 eV"}}, "failed": {"a barrier's change between two metals on one substrate": "an error of 0.44 eV, against a bar of 0.40 and 0.38 for predicting no change", "work of separation": "an error in a change of 1.04 J/m², against a bar of 0.45 and 0.54 for predicting no change"}}, "known_limit": "Against measurements of liquid metals on crystals with a gap, this method's works of separation did worse than predicting no change. They are those of ideal, clean faces, and can be many times the measured ones, above all on diamond, SiC and nitrides.", "warnings": ["MoO₂ is taken to have no magnetic order, and so has no spin here, whether or not r²SCAN would give it a moment.", "Nothing tests how far the two crystals would react in time, or whether this interface could be grown. Other faces, endings or oxygen contents can give very different values."], "caution": "Some of these results are doubtful; see the notes after them.", "substrate": {"formula": "B6O", "space_group": "R-3m", "lattice_lengths_A": [5.373, 5.373, 12.259], "face": "(0001)", "cells_in_the_ending": 1, "outer_planes_before_relaxing": "B₃, B₃O at 1.0 Å, B₃O at 1.8 Å, B₃ at 2.8 Å", "on_the_relaxed_bare_face": "each element's outermost atom lies at a depth of 0.0 Å for B and 0.8 Å for O", "hse06_gap_eV": 2.8, "r2scan_rvv10_gap_without_spin_orbit_coupling_eV": 2.11, "spin_orbit_coupling_included": false, "bare_ionisation_energy_eV": 7.45, "bare_electron_affinity_eV": 4.65}, "film": {"formula": "MoO2", "space_group": "P2_1/c", "lattice_lengths_A": [5.534, 4.865, 5.636], "face": "(010)", "cells_in_the_ending": 1, "outer_planes_before_relaxing": "O₂, Mo₂ at 1.1 Å, O₂ at 2.1 Å, O₂ at 2.5 Å", "on_the_relaxed_bare_face": "each element's outermost atom lies at a depth of 0.0 Å for O and 1.3 Å for Mo", "note": "The lattice lengths are the unstrained crystal's, and the bare levels the strained film's.", "bare_work_function_eV": 6.22}, "fit": "1 cell of MoO₂(010) on 1 of B₆O(0001), with [001] along [11-20], in 25.0 Å² and 86 atoms; the film is strained by −2.6% and −4.7% in the plane and +4.4% along its normal", "values": {"electron_barrier_eV": 0.22, "hole_barrier_eV": 2.59, "work_of_separation_J_per_m2": 4.19, "shortest_distance_across_A": 1.39, "interface_dipole_eV": 1.36}, "standard_errors": {"electron_barrier_eV": 0.2, "hole_barrier_eV": 0.2, "interface_dipole_eV": 0.2}, "definitions": {"electron_barrier_eV": "The substrate's conduction edge less the Fermi level.", "hole_barrier_eV": "The Fermi level less the substrate's valence edge.", "work_of_separation_J_per_m2": "The energy to part the interface into two relaxed slabs, with the film still strained.", "shortest_distance_across_A": "The shortest distance between an atom of the substrate and one of the film.", "interface_dipole_eV": "How far joining raises the film's levels against the substrate's, from where a common vacuum level puts them.", "standard_errors": "Rough allowances for tied endings, a field in a slab, charge in r²SCAN's bands or a semimetal's gap on the k-mesh. They aren't statistical, and leave out the method's own error."}, "search": ["the learned potential PET-MAD, with D3's dispersion, relaxed 32 placings, and has a work of separation of 4.05 J/m² for this one", "B₆O ends, before relaxing and in one cell of its face, in B₃, B₃O at 1.0 Å, B₃O at 1.8 Å, B₃ at 2.8 Å", "MoO₂ ends, before relaxing and in one cell of its face, in O₂, Mo₂ at 1.1 Å, O₂ at 2.1 Å, O₂ at 2.5 Å"], "other_endings": [], "bonding": "shortest distance across 1.39 Å (O–B, the film's atom first); contacts within 1.17 times their covalent radii and 0.7 Å of both atoms' shortest: O–B 8.0 per nm² at 1.39–1.42 Å, Mo–B 4.0 per nm² at 2.36 Å", "structure": {"cell_A": [[5.373, 0.0, 0.0], [-2.686, 4.653, 0.0], [0.0, 0.0, 43.2]], "symbols": "B B B O B B B B B B O B B B B B B O B B B B B B O B B B B B B O B B B B B B O B B B B B B O B B B B B B O B B B O O Mo Mo O O O O Mo Mo O O O O Mo Mo O O O O Mo Mo O O O O Mo Mo O O", "substrate_atoms": 56, "positions_from_the_learned_potential_A": [[2.69, 2.49, 7.37], [1.87, 1.08, 7.37], [3.5, 1.08, 7.37], [0.0, 3.1, 8.12], [0.0, 4.55, 8.32], [-1.26, 2.38, 8.32], [1.26, 2.38, 8.33], [2.69, 3.2, 8.99], [1.26, 0.73, 8.99], [4.12, 0.73, 8.98], [0.0, 0.0, 9.28], [2.69, 0.53, 10.02], [3.57, 2.06, 10.02], [1.8, 2.06, 10.02], [0.0, 4.13, 11.32], [-0.89, 2.59, 11.32], [0.89, 2.59, 11.32], [0.0, 0.0, 12.16], [0.0, 1.47, 12.38], [1.41, 3.92, 12.38], [-1.41, 3.92, 12.38], [2.69, 0.08, 13.03], [3.96, 2.29, 13.03], [1.41, 2.29, 13.03], [2.69, 1.55, 13.26], [0.0, 2.07, 14.09], [0.89, 3.62, 14.09], [-0.89, 3.62, 14.09], [0.0, 1.03, 15.41], [1.8, 4.14, 15.41], [-1.8, 4.14, 15.41], [2.69, 1.55, 16.24], [2.69, 3.02, 16.47], [1.41, 0.82, 16.47], [3.96, 0.82, 16.47], [0.0, 1.63, 17.12], [1.27, 3.84, 17.12], [-1.27, 3.84, 17.12], [0.0, 3.1, 17.34], [2.68, 3.63, 18.18], [0.88, 0.52, 18.17], [4.48, 0.51, 18.16], [2.69, 2.58, 19.5], [1.79, 1.04, 19.49], [3.57, 1.04, 19.46], [0.01, 3.09, 20.3], [-0.01, 4.56, 20.49], [-1.26, 2.36, 20.51], [1.29, 2.36, 20.58], [2.7, 3.17, 21.22], [1.26, 0.74, 21.2], [4.1, 0.72, 21.09], [2.67, 4.65, 21.45], [2.67, 0.53, 22.19], [3.59, 2.01, 22.23], [1.79, 2.08, 22.32], [1.39, 3.63, 35.83], [0.33, 1.18, 35.61], [4.53, 0.2, 34.46], [0.65, 2.62, 34.39], [-1.09, 2.02, 33.63], [0.14, 4.35, 33.58], [-2.48, 4.32, 33.03], [1.69, 1.99, 32.97], [3.35, 2.69, 31.96], [1.79, 0.19, 31.9], [3.47, 0.89, 31.03], [-0.43, 3.21, 30.92], [2.24, 3.21, 30.49], [0.77, 0.89, 30.41], [4.48, 0.18, 29.45], [0.69, 2.67, 29.39], [-1.0, 1.98, 28.49], [0.2, 4.32, 28.39], [-2.49, 4.33, 27.92], [1.68, 1.98, 27.82], [3.39, 2.69, 26.94], [1.81, 0.17, 26.88], [3.51, 0.84, 25.98], [-0.38, 3.17, 25.89], [2.36, 3.19, 25.34], [0.9, 0.87, 25.15], [4.49, 0.26, 24.53], [0.77, 2.73, 24.28], [-0.95, 1.97, 23.39], [0.25, 4.44, 23.36]], "relaxed_positions_A": [[2.69, 2.49, 7.37], [1.87, 1.08, 7.37], [3.5, 1.08, 7.37], [0.0, 3.1, 8.12], [0.0, 4.55, 8.32], [-1.26, 2.38, 8.32], [1.26, 2.38, 8.33], [2.69, 3.2, 8.99], [1.26, 0.73, 8.99], [4.12, 0.73, 8.98], [0.0, 0.0, 9.28], [2.69, 0.53, 10.02], [3.57, 2.06, 10.02], [1.8, 2.06, 10.02], [0.0, 4.13, 11.32], [-0.89, 2.59, 11.32], [0.89, 2.59, 11.32], [0.0, 0.0, 12.16], [0.0, 1.47, 12.38], [1.41, 3.92, 12.38], [-1.41, 3.92, 12.38], [2.69, 0.08, 13.03], [3.96, 2.29, 13.03], [1.41, 2.29, 13.03], [2.69, 1.55, 13.26], [0.0, 2.07, 14.09], [0.89, 3.62, 14.09], [-0.89, 3.62, 14.09], [0.0, 1.03, 15.41], [1.8, 4.14, 15.41], [-1.8, 4.14, 15.41], [2.69, 1.55, 16.24], [2.69, 3.02, 16.47], [1.41, 0.82, 16.47], [3.96, 0.82, 16.47], [0.0, 1.63, 17.12], [1.27, 3.84, 17.12], [-1.27, 3.84, 17.12], [0.0, 3.1, 17.34], [2.69, 3.62, 18.18], [0.89, 0.52, 18.17], [4.48, 0.51, 18.17], [2.7, 2.58, 19.51], [1.8, 1.03, 19.51], [3.58, 1.03, 19.49], [0.02, 3.08, 20.31], [-0.0, 4.55, 20.53], [-1.25, 2.35, 20.55], [1.3, 2.36, 20.6], [2.71, 3.16, 21.24], [1.27, 0.73, 21.22], [4.11, 0.7, 21.14], [2.69, 4.64, 21.47], [2.68, 0.5, 22.22], [3.61, 1.99, 22.26], [1.82, 2.07, 22.29], [1.4, 3.6, 35.85], [0.33, 1.15, 35.63], [4.53, 0.17, 34.47], [0.65, 2.59, 34.41], [-1.08, 1.99, 33.64], [0.15, 4.32, 33.59], [-2.47, 4.29, 33.04], [1.69, 1.96, 32.99], [3.36, 2.66, 31.97], [1.8, 0.16, 31.91], [3.47, 0.86, 31.04], [-0.42, 3.18, 30.93], [2.24, 3.18, 30.51], [0.77, 0.86, 30.43], [4.48, 0.15, 29.46], [0.7, 2.64, 29.4], [-0.99, 1.94, 28.5], [0.2, 4.29, 28.41], [-2.49, 4.28, 27.93], [1.7, 1.94, 27.84], [3.4, 2.65, 26.95], [1.8, 0.13, 26.89], [3.51, 0.8, 25.99], [-0.38, 3.14, 25.89], [2.35, 3.15, 25.35], [0.87, 0.86, 25.22], [4.49, 0.21, 24.53], [0.78, 2.73, 24.3], [-0.97, 1.95, 23.43], [0.13, 4.42, 23.4]], "largest_force_eV_per_A": 0.049}, "notes_on_the_results": {"warnings": ["Alone, the slab of B₆O has states deep in its gap, as a face that isn't fully reconstructed does. Its bare levels, the dipole and the work may therefore be far from a real surface's, and so may the line-up where the crystals hardly bond.", "The Fermi level has reached r²SCAN's own conduction band, whose carriers hold it back, so the barriers are less sure. The edges are read just behind the relaxed atoms."]}, "run_times": ["structure search with the learned potential PET-MAD and D3 (86 atoms): 207 s on 16 vCPUs (Intel Xeon).", "r²SCAN+rVV10 potentials and edges of a bulk crystal in our DFT code (14 atoms): 4 s on 16 vCPUs (AMD EPYC).", "HSE06 band edges of a bulk crystal in our DFT code (14 atoms): 8 s on 16 vCPUs (Intel Xeon).", "r²SCAN+rVV10 relaxation of a slab in our DFT code, 3 runs (30 to 86 atoms): 35 to 138 s each on 16 vCPUs (AMD EPYC).", "r²SCAN+rVV10 single point of a slab in our DFT code, 3 runs (30 to 86 atoms): 29 to 96 s each on 16 vCPUs (AMD EPYC)."]}